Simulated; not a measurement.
{"material": "I-42d AgInSe₂(101) on P-4m2 HgCdTe₂(100) [zincblende (110)]", "family": "junctions of semiconductors and insulators", "design": {"substrate": "HgCdTe2", "film": "AgInSe2", "fit": 1}, "method": "One abrupt interface between two stoichiometric slabs in vacuum, at 0 K, with the film strained to the substrate. Indices are on the axes of each space group's standard setting. Each crystal was relaxed beforehand in r²SCAN+rVV10 in VASP. The learned potential PET-MAD ranked its faces and endings, and with D3 chose the arrangement, and but for magnetic metals and some other magnets set the film's thinning and inner displacements and each slab's far face, which DFT holds as they are. r²SCAN+rVV10 in our DFT code (PAW, 480 eV, dipole correction) relaxed up to 6 Å on each side of the interface, and the same atoms of each slab alone, for up to three pairs of endings. The values are those of the pair with the highest work of separation less the cost of its two cuts, which is the potential's less what the bare slabs gain in DFT. Band edges are those of the unstrained bulk crystals in HSE06, plus any spin–orbit shift from r²SCAN in VASP, lined up by the atoms' potentials in each slab's middle, and followed to the interface along any field there.", "check_against_measurements": {"summary": "The valence offsets were compared with published measurements on 103 pairs, whatever face was measured, and the conduction offsets on 40, many of them derived from measured gaps. They were 0.91 and 0.93 eV off (root mean square). Half of the valence offsets were within 0.38 eV, but 19 missed by over 1 eV, and the worst by 3.9 eV. Sorted afterwards, those with a face that is said to be made neutral by a partly filled plane, or with a warning of a field, did no better than predicting no change, and those with a gap of over 6 eV were about 1.2 eV off. The work and the dipole are unchecked. About a fifth of the library was added after this comparison: most of its magnets, ordered alloys and semimetals, every crystal of over 24 atoms, and those with Pr, Nd or a noble gas.", "properties": {"valence offset": {"bar": "missed, with a mean error in a change of 0.92 eV, against a bar of 0.35 and 1.76 for predicting no change", "least_change_taken_as_resolved": "0.95 eV"}, "conduction offset": {"bar": "missed, with a mean error in a change of 0.70 eV, against a bar of 0.35 and 1.42 for predicting no change", "least_change_taken_as_resolved": "0.95 eV"}}}, "known_limit": "Our DFT code often warns that a k-mesh, which is shifted off Γ, lacks the crystal's symmetry. For 107 bulk crystals with that warning, the HSE06 gaps were within 0.1 eV of VASP's. Its effect on the slabs is untested.", "warnings": ["Spin–orbit coupling may close or invert HgCdTe₂'s gap, which these edges don't allow for, so they may be out by a few tenths of an eV.", "Under this face, HgCdTe₂'s ordered cell has planes with unlike shares of Hg and Cd, where a random alloy's are alike. So its bare levels and the values belong to this ordering and ending, and needn't be the alloy's.", "HgCdTe₂ is a small ordered cell, which stands for a crystal whose mixed atoms are usually disordered. Its gap and band edges may differ from a random one's by a few tenths of an eV.", "Nothing tests how far the two crystals would react in time, or whether this interface could be grown. Other faces, endings or oxygen contents can give very different values."], "substrate": {"formula": "HgCdTe2", "space_group": "P-4m2", "lattice_lengths_A": [4.609, 4.609, 6.555], "face": "(100)", "cells_in_the_ending": 1, "outer_planes_before_relaxing": "CdTe, HgTe at 2.3 Å", "on_the_relaxed_bare_face": "each element's outermost atom lies at a depth of 0.0 Å for Te, 0.8 Å for Cd and 2.4 Å for Hg", "hse06_gap_eV": 0.43, "r2scan_rvv10_gap_without_spin_orbit_coupling_eV": 0.29, "spin_orbit_coupling_included": true, "bare_ionisation_energy_eV": 5.1, "bare_electron_affinity_eV": 4.67}, "film": {"formula": "AgInSe2", "space_group": "I-42d", "lattice_lengths_A": [6.128, 6.128, 11.779], "face": "(101)", "cells_in_the_ending": 1, "outer_planes_before_relaxing": "Se, In at 0.7 Å, Se at 1.3 Å, In at 2.0 Å", "on_the_relaxed_bare_face": "each element's outermost atom lies at a depth of 0.0 Å for Se, 1.3 Å for In and 3.2 Å for Ag", "note": "The lattice lengths are the unstrained crystal's, and the bare levels the strained film's.", "hse06_gap_eV": 0.88, "r2scan_rvv10_gap_without_spin_orbit_coupling_eV": 0.36, "spin_orbit_coupling_included": true, "bare_ionisation_energy_eV": 5.96, "bare_electron_affinity_eV": 5.07}, "fit": "3 cells of AgInSe₂(101) on 4 of HgCdTe₂(100), with [1-3-1] along [021], in 120.8 Å² and 200 atoms; the film is strained by +0.3% and −1.3% in the plane and +0.5% along its normal", "values": {"valence_offset_eV": -0.46, "conduction_offset_eV": -0.01, "work_of_separation_J_per_m2": 0.53, "shortest_distance_across_A": 2.7, "interface_dipole_eV": 0.4, "alignment": "between types I and II, as the two conduction edges are nearly level"}, "standard_errors": {}, "definitions": {"valence_offset_eV": "The film's valence edge less the substrate's.", "conduction_offset_eV": "The film's conduction edge less the substrate's.", "work_of_separation_J_per_m2": "The energy to part the interface into two relaxed slabs, with the film still strained.", "shortest_distance_across_A": "The shortest distance between an atom of the substrate and one of the film.", "interface_dipole_eV": "How far joining raises the film's levels against the substrate's, from where a common vacuum level puts them."}, "search": ["the learned potential PET-MAD, with D3's dispersion, relaxed 64 placings of 4 pairs of endings, and has a work of separation of 0.53 J/m² for this one", "HgCdTe₂ ends, before relaxing and in one cell of its face, in CdTe, HgTe at 2.3 Å", "AgInSe₂ ends, before relaxing and in one cell of its face, in Se, In at 0.7 Å, Se at 1.3 Å, In at 2.0 Å", "HgCdTe₂'s indices are on its ordered cell's axes, and its (100) is the (110) face of its parent zincblende"], "other_endings": ["in the same DFT with AgInSe₂ ending in Ag, Se at 0.7 Å, Ag at 1.4 Å, Se at 2.1 Å, which ranks 0.04 J/m² behind: valence offset −0.69 eV, conduction offset −0.24 eV, dipole +0.05 eV and work of separation 0.48 J/m², with a bare ionisation energy of 5.84 eV for AgInSe₂ and Ag–Te nearest across (its joined cell's furthest atom, of Ag, moved 1.38 Å; less sure, for a rearranged joined cell)", "in the same DFT with HgCdTe₂ ending in HgTe, CdTe at 2.3 Å and AgInSe₂ ending in Ag, Se at 0.7 Å, Ag at 1.4 Å, Se at 2.1 Å, which ranks 0.12 J/m² behind: valence offset −0.39 eV, conduction offset +0.06 eV, dipole +0.24 eV and work of separation 0.40 J/m², with a bare ionisation energy of 5.21 eV for HgCdTe₂, a bare ionisation energy of 5.84 eV for AgInSe₂ and Ag–Te nearest across (its joined cell's furthest atom, of Ag, moved 1.13 Å)"], "bonding": "shortest distance across 2.70 Å (Se–Cd, the film's atom first); contacts within 1.17 times their covalent radii and 0.7 Å of both atoms' shortest: Se–Cd 4.1 per nm² at 2.70–2.87 Å, In–Te 2.5 per nm² at 2.75–2.84 Å", "structure": {"cell_A": [[9.218, 6.555, 0.0], [-9.218, 6.555, 0.0], [0.0, 0.0, 64.0]], "symbols": "Hg Te Cd Te Hg Te Cd Te Hg Te Cd Te Hg Te Cd Te Hg Te Cd Te Hg Te Cd Te Hg Te Cd Te Hg Te Cd Te Hg Te Cd Te Hg Te Cd Te Hg Te Cd Te Hg Te Cd Te Hg Te Cd Te Hg Te Cd Te Hg Te Cd Te Hg Te Cd Te Hg Te Cd Te Hg Te Cd Te Hg Te Cd Te Hg Te Cd Te Ag Se Ag Se In Se In Se Ag Se Ag Se In Se In Se Ag Se Ag Se In Se In Se Ag Se Ag Se In Se In Se Ag Se Ag Se In Se In Se Ag Se Ag Se In Se In Se Ag Se Ag Se In Se In Se Ag Se Ag Se In Se In Se Ag Se Ag Se In Se In Se Ag Se Ag Se In Se In Se Ag Se Ag Se In Se In Se Ag Se Ag Se In Se In Se Ag Se Ag Se In Se In Se Ag Se Ag Se In Se In Se Ag Se Ag Se In Se In Se", "substrate_atoms": 80, "positions_from_the_learned_potential_A": [[-4.61, 6.11, 8.41], [-2.31, 11.33, 7.61], [-2.3, 9.91, 10.05], [-4.61, 8.26, 10.16], [-4.61, 6.56, 12.44], [-2.3, 11.46, 12.44], [-2.3, 9.83, 14.74], [-4.61, 8.2, 14.74], [-4.61, 6.56, 17.04], [-2.3, 11.46, 17.04], [-2.3, 9.83, 19.35], [-4.61, 8.2, 19.35], [-4.61, 6.56, 21.65], [-2.3, 11.46, 21.65], [-2.3, 9.83, 23.96], [-4.61, 8.2, 23.96], [-4.4, 6.31, 26.03], [6.79, 4.93, 26.25], [-2.08, 9.47, 28.13], [-4.36, 7.89, 28.6], [-0.0, 12.66, 8.41], [2.3, 4.78, 7.61], [2.31, 3.36, 10.05], [0.0, 1.7, 10.16], [0.0, 0.0, 12.44], [2.3, 4.91, 12.44], [2.3, 3.28, 14.74], [-0.0, 1.65, 14.74], [0.0, 0.0, 17.04], [2.3, 4.91, 17.04], [2.3, 3.28, 19.35], [-0.0, 1.65, 19.35], [0.0, 0.0, 21.65], [2.3, 4.91, 21.65], [2.3, 3.28, 23.96], [-0.0, 1.65, 23.96], [8.95, 6.67, 26.32], [2.25, 4.64, 26.54], [3.1, 3.51, 29.1], [-0.19, 1.89, 28.45], [-0.0, 6.11, 8.41], [2.3, 11.33, 7.61], [2.31, 9.91, 10.05], [0.0, 8.26, 10.16], [-0.0, 6.56, 12.44], [2.3, 11.46, 12.44], [2.3, 9.83, 14.74], [-0.0, 8.2, 14.74], [-0.0, 6.56, 17.04], [2.3, 11.46, 17.04], [2.3, 9.83, 19.35], [-0.0, 8.2, 19.35], [-0.0, 6.56, 21.65], [2.3, 11.46, 21.65], [2.3, 9.83, 23.96], [-0.0, 8.2, 23.96], [-0.05, 6.5, 26.25], [-7.02, 5.24, 25.96], [1.94, 10.19, 28.16], [0.26, 8.07, 28.52], [4.61, 6.11, 8.41], [-2.31, 4.78, 7.61], [-2.3, 3.36, 10.05], [4.61, 8.26, 10.16], [4.61, 6.56, 12.44], [-2.3, 4.91, 12.44], [-2.3, 3.28, 14.74], [4.61, 8.2, 14.74], [4.61, 6.56, 17.04], [-2.3, 4.91, 17.04], [-2.3, 3.28, 19.35], [4.61, 8.2, 19.35], [4.61, 6.56, 21.65], [-2.3, 4.91, 21.65], [-2.3, 3.28, 23.96], [4.61, 8.2, 23.96], [4.31, 6.42, 26.14], [-2.23, 4.7, 26.39], [-2.63, 3.15, 29.22], [4.25, 8.5, 28.16], [-2.5, 3.76, 55.67], [-3.73, 8.83, 56.39], [-5.41, 7.51, 54.96], [-4.33, 5.04, 54.58], [-2.74, 9.45, 54.11], [-1.19, 7.49, 53.28], [-2.65, 5.44, 52.62], [1.99, 10.03, 52.0], [-5.73, 8.04, 51.27], [-4.14, 6.06, 50.59], [3.48, 10.63, 49.91], [-1.1, 8.63, 49.19], [-2.65, 6.65, 48.54], [1.94, 11.22, 47.86], [3.5, 2.67, 47.17], [-4.17, 7.25, 46.53], [-5.73, 5.25, 45.8], [-1.07, 9.82, 45.12], [-2.67, 7.84, 44.45], [-7.24, 5.84, 43.73], [-2.65, 3.86, 43.08], [-4.21, 8.42, 42.39], [-5.72, 6.43, 41.71], [-4.17, 4.45, 41.06], [-2.66, 9.01, 40.34], [-1.07, 7.03, 39.66], [-2.67, 5.04, 38.98], [-4.17, 9.6, 38.26], [-5.72, 7.62, 37.62], [-4.21, 5.63, 36.93], [3.5, 10.2, 36.24], [-1.1, 8.22, 35.6], [-2.63, 6.2, 34.91], [1.94, 10.67, 34.22], [-5.7, 8.95, 33.58], [-4.31, 6.77, 32.99], [-5.65, 4.66, 32.29], [-1.3, 9.32, 31.36], [-2.86, 7.26, 30.93], [-6.92, 5.4, 30.17], [3.64, 3.76, 55.67], [2.41, 8.83, 56.39], [0.74, 7.51, 54.96], [1.82, 5.04, 54.58], [3.41, 9.45, 54.11], [4.95, 7.49, 53.28], [3.49, 5.44, 52.62], [-1.09, 3.48, 52.0], [0.41, 8.04, 51.27], [2.01, 6.06, 50.59], [0.41, 4.07, 49.91], [5.05, 8.63, 49.19], [3.5, 6.65, 48.54], [-1.13, 4.66, 47.86], [0.42, 9.23, 47.17], [1.97, 7.25, 46.53], [0.41, 5.25, 45.8], [-4.14, 3.26, 45.12], [3.48, 7.84, 44.45], [-1.1, 5.84, 43.73], [3.5, 3.86, 43.08], [1.94, 8.42, 42.39], [0.42, 6.43, 41.71], [1.97, 4.45, 41.06], [3.49, 9.01, 40.34], [5.08, 7.03, 39.66], [3.48, 5.04, 38.98], [1.98, 9.6, 38.26], [0.42, 7.62, 37.62], [1.94, 5.63, 36.93], [0.42, 3.64, 36.24], [5.05, 8.22, 35.6], [3.21, 6.44, 34.74], [-0.99, 4.29, 34.18], [0.26, 8.76, 33.4], [1.93, 6.89, 32.5], [0.39, 4.82, 32.04], [5.25, 9.3, 31.75], [3.79, 7.39, 30.7], [-1.3, 5.32, 30.13], [0.57, 10.32, 55.67], [-0.66, 2.27, 56.39], [6.88, 7.51, 54.96], [-1.26, 11.59, 54.58], [0.34, 2.89, 54.11], [-7.34, 7.49, 53.28], [0.42, 11.99, 52.62], [-4.16, 10.03, 52.0], [6.56, 8.04, 51.27], [8.15, 6.06, 50.59], [-2.67, 10.63, 49.91], [1.98, 2.08, 49.19], [-8.79, 6.65, 48.54], [5.01, 4.66, 47.86], [-2.65, 2.67, 47.17], [8.12, 7.25, 46.53], [6.56, 5.25, 45.8], [2.01, 3.26, 45.12], [0.41, 1.28, 44.45], [5.05, 5.84, 43.73], [0.42, 10.41, 43.08], [-1.13, 1.87, 42.39], [6.57, 6.43, 41.71], [-1.1, 11.01, 41.06], [0.41, 2.46, 40.34], [-7.21, 7.03, 39.66], [0.41, 11.6, 38.98], [-1.1, 3.05, 38.26], [6.57, 7.62, 37.62], [-1.13, 12.19, 36.93], [-2.65, 10.2, 36.24], [1.97, 1.66, 35.6], [0.43, 12.76, 34.87], [4.99, 4.41, 34.33], [-2.34, 2.1, 33.77], [8.15, 6.62, 32.73], [6.44, 4.66, 32.23], [1.98, 2.82, 31.48], [0.54, 0.64, 30.79], [5.07, 5.22, 30.1]], "relaxed_positions_A": [[-4.61, 6.11, 8.41], [-2.31, 11.33, 7.61], [-2.3, 9.91, 10.05], [-4.61, 8.26, 10.16], [-4.61, 6.56, 12.44], [-2.3, 11.46, 12.44], [-2.3, 9.83, 14.74], [-4.61, 8.2, 14.74], [-4.61, 6.56, 17.04], [-2.3, 11.46, 17.04], [-2.3, 9.83, 19.35], [-4.61, 8.2, 19.35], [-4.61, 6.56, 21.65], [-2.3, 11.46, 21.65], [-2.3, 9.83, 23.96], [-4.61, 8.2, 23.96], [-4.39, 6.29, 26.02], [6.77, 4.92, 26.25], [-2.09, 9.45, 28.12], [-4.36, 7.88, 28.6], [-0.0, 12.66, 8.41], [2.3, 4.78, 7.61], [2.31, 3.36, 10.05], [0.0, 1.7, 10.16], [0.0, 0.0, 12.44], [2.3, 4.91, 12.44], [2.3, 3.28, 14.74], [0.0, 1.65, 14.74], [0.0, 0.0, 17.04], [2.3, 4.91, 17.04], [2.3, 3.28, 19.35], [0.0, 1.65, 19.35], [0.0, 0.0, 21.65], [2.3, 4.91, 21.65], [2.3, 3.28, 23.96], [0.0, 1.65, 23.96], [8.93, 6.66, 26.31], [2.25, 4.62, 26.55], [3.11, 3.51, 29.12], [-0.19, 1.9, 28.43], [-0.0, 6.11, 8.41], [2.3, 11.33, 7.61], [2.31, 9.91, 10.05], [0.0, 8.26, 10.16], [0.0, 6.56, 12.44], [2.3, 11.46, 12.44], [2.3, 9.83, 14.74], [0.0, 8.2, 14.74], [0.0, 6.56, 17.04], [2.3, 11.46, 17.04], [2.3, 9.83, 19.35], [0.0, 8.2, 19.35], [0.0, 6.56, 21.65], [2.3, 11.46, 21.65], [2.3, 9.83, 23.96], [0.0, 8.2, 23.96], [-0.04, 6.5, 26.25], [-7.02, 5.26, 25.95], [1.93, 10.2, 28.14], [0.26, 8.08, 28.52], [4.61, 6.11, 8.41], [-2.31, 4.78, 7.61], [-2.3, 3.36, 10.05], [4.61, 8.26, 10.16], [4.61, 6.56, 12.44], [-2.3, 4.91, 12.44], [-2.3, 3.28, 14.74], [4.61, 8.2, 14.74], [4.61, 6.56, 17.04], [-2.3, 4.91, 17.04], [-2.3, 3.28, 19.35], [4.61, 8.2, 19.35], [4.61, 6.56, 21.65], [-2.3, 4.91, 21.65], [-2.3, 3.28, 23.96], [4.61, 8.2, 23.96], [4.29, 6.43, 26.13], [-2.22, 4.69, 26.4], [-2.64, 3.14, 29.25], [4.26, 8.53, 28.14], [-2.49, 3.76, 55.68], [-3.72, 8.82, 56.4], [-5.39, 7.51, 54.97], [-4.31, 5.03, 54.59], [-2.72, 9.44, 54.12], [-1.18, 7.49, 53.29], [-2.64, 5.43, 52.63], [2.0, 10.03, 52.01], [-5.72, 8.04, 51.28], [-4.12, 6.05, 50.6], [3.49, 10.62, 49.92], [-1.08, 8.63, 49.2], [-2.63, 6.65, 48.55], [1.95, 11.21, 47.87], [3.51, 2.67, 47.18], [-4.16, 7.24, 46.54], [-5.72, 5.24, 45.81], [-1.05, 9.81, 45.14], [-2.65, 7.83, 44.46], [-7.23, 5.83, 43.74], [-2.63, 3.85, 43.09], [-4.19, 8.42, 42.4], [-5.71, 6.43, 41.72], [-4.16, 4.45, 41.07], [-2.65, 9.01, 40.35], [-1.05, 7.02, 39.67], [-2.65, 5.04, 39.0], [-4.15, 9.6, 38.28], [-5.71, 7.62, 37.63], [-4.19, 5.63, 36.94], [3.51, 10.19, 36.25], [-1.08, 8.21, 35.61], [-2.62, 6.2, 34.9], [1.95, 10.68, 34.24], [-5.7, 8.95, 33.58], [-4.31, 6.77, 33.0], [-5.66, 4.66, 32.28], [-1.3, 9.32, 31.38], [-2.85, 7.26, 30.93], [-6.92, 5.4, 30.16], [3.66, 3.76, 55.68], [2.43, 8.82, 56.4], [0.75, 7.51, 54.97], [1.83, 5.03, 54.59], [3.43, 9.44, 54.12], [4.97, 7.49, 53.29], [3.51, 5.43, 52.63], [-1.07, 3.47, 52.01], [0.43, 8.04, 51.28], [2.02, 6.05, 50.6], [0.42, 4.07, 49.92], [5.06, 8.63, 49.2], [3.51, 6.65, 48.55], [-1.12, 4.66, 47.87], [0.44, 9.22, 47.18], [1.99, 7.24, 46.54], [0.43, 5.24, 45.81], [-4.12, 3.26, 45.14], [3.49, 7.83, 44.46], [-1.08, 5.83, 43.74], [3.51, 3.85, 43.09], [1.95, 8.42, 42.4], [0.44, 6.43, 41.72], [1.99, 4.45, 41.07], [3.5, 9.01, 40.35], [5.09, 7.02, 39.67], [3.49, 5.04, 39.0], [1.99, 9.6, 38.28], [0.44, 7.62, 37.63], [1.95, 5.63, 36.94], [0.44, 3.64, 36.25], [5.06, 8.21, 35.61], [3.22, 6.44, 34.75], [-0.98, 4.28, 34.2], [0.28, 8.77, 33.4], [1.94, 6.88, 32.5], [0.39, 4.81, 32.05], [5.23, 9.29, 31.75], [3.77, 7.39, 30.68], [-1.31, 5.3, 30.15], [0.59, 10.31, 55.68], [-0.64, 2.27, 56.4], [6.9, 7.51, 54.97], [-1.24, 11.59, 54.59], [0.35, 2.89, 54.12], [-7.32, 7.49, 53.29], [0.43, 11.99, 52.63], [-4.14, 10.03, 52.01], [6.57, 8.04, 51.28], [8.17, 6.05, 50.6], [-2.65, 10.62, 49.92], [1.99, 2.07, 49.2], [-8.78, 6.65, 48.55], [5.03, 4.66, 47.87], [-2.63, 2.67, 47.18], [8.13, 7.24, 46.54], [6.57, 5.24, 45.81], [2.02, 3.26, 45.14], [0.42, 1.28, 44.46], [5.06, 5.83, 43.74], [0.44, 10.41, 43.09], [-1.12, 1.86, 42.4], [6.58, 6.43, 41.72], [-1.08, 11.0, 41.07], [0.43, 2.45, 40.35], [-7.2, 7.02, 39.67], [0.42, 11.59, 39.0], [-1.08, 3.04, 38.28], [6.58, 7.62, 37.63], [-1.12, 12.18, 36.94], [-2.63, 10.19, 36.25], [1.99, 1.66, 35.61], [0.43, 12.76, 34.87], [4.99, 4.4, 34.34], [-2.34, 2.11, 33.76], [8.15, 6.62, 32.73], [6.43, 4.66, 32.23], [1.96, 2.81, 31.49], [0.53, 0.63, 30.77], [5.07, 5.22, 30.09]], "largest_force_eV_per_A": 0.015}, "run_times": ["structure search with the learned potential PET-MAD and D3 (200 atoms): 424 s on 16 vCPUs (AMD EPYC).", "r²SCAN+rVV10 potentials and edges of a bulk crystal in our DFT code, 2 runs (4 to 8 atoms): 4 to 7 s each on 16 vCPUs (AMD EPYC).", "HSE06 band edges of a bulk crystal in our DFT code, 2 runs (4 to 8 atoms): 8 to 14 s each on 16 vCPUs (AMD EPYC).", "r²SCAN+rVV10 relaxation of a slab in our DFT code, 7 runs (80 to 200 atoms): 74 to 1,153 s each on 16 vCPUs (AMD EPYC, Intel Xeon).", "r²SCAN+rVV10 single point of a slab in our DFT code, 7 runs (80 to 200 atoms): 111 to 573 s each on 16 vCPUs (AMD EPYC, Intel Xeon)."]}